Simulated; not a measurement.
{"material": "P-3m1 SrMg₂As₂(0001) on F-43m GaAs(110)", "family": "junctions of semiconductors and insulators", "design": {"substrate": "GaAs", "film": "SrMg2As2", "fit": 1}, "method": "One abrupt interface between two stoichiometric slabs in vacuum, at 0 K, with the film strained to the substrate. Indices are on the axes of each space group's standard setting. Each crystal was relaxed beforehand in r²SCAN+rVV10 in VASP. The learned potential PET-MAD ranked its faces and endings, and with D3 chose the arrangement, and but for magnetic metals and some other magnets set the film's thinning and inner displacements and each slab's far face, which DFT holds as they are. r²SCAN+rVV10 in our DFT code (PAW, 480 eV, dipole correction) relaxed up to 6 Å on each side of the interface, and the same atoms of each slab alone, for up to three pairs of endings. The values are those of the pair with the highest work of separation less the cost of its two cuts, which is the potential's less what the bare slabs gain in DFT. Band edges are those of the unstrained bulk crystals in HSE06, plus any spin–orbit shift from r²SCAN in VASP, lined up by the atoms' potentials in each slab's middle, and followed to the interface along any field there.", "check_against_measurements": {"summary": "The valence offsets were compared with published measurements on 103 pairs, whatever face was measured, and the conduction offsets on 40, many of them derived from measured gaps. They were 0.91 and 0.93 eV off (root mean square). Half of the valence offsets were within 0.38 eV, but 19 missed by over 1 eV, and the worst by 3.9 eV. Sorted afterwards, those with a face that is said to be made neutral by a partly filled plane, or with a warning of a field, did no better than predicting no change, and those with a gap of over 6 eV were about 1.2 eV off. The work and the dipole are unchecked. About a fifth of the library was added after this comparison: most of its magnets, ordered alloys and semimetals, every crystal of over 24 atoms, and those with Pr, Nd or a noble gas.", "properties": {"valence offset": {"bar": "missed, with a mean error in a change of 0.92 eV, against a bar of 0.35 and 1.76 for predicting no change", "least_change_taken_as_resolved": "0.95 eV"}, "conduction offset": {"bar": "missed, with a mean error in a change of 0.70 eV, against a bar of 0.35 and 1.42 for predicting no change", "least_change_taken_as_resolved": "0.95 eV"}}}, "known_limit": "Our DFT code often warns that a k-mesh, which is shifted off Γ, lacks the crystal's symmetry. For 107 bulk crystals with that warning, the HSE06 gaps were within 0.1 eV of VASP's. Its effect on the slabs is untested.", "warnings": ["Nothing tests how far the two crystals would react in time, or whether this interface could be grown. Other faces, endings or oxygen contents can give very different values."], "substrate": {"formula": "GaAs", "space_group": "F-43m", "lattice_lengths_A": [5.65, 5.65, 5.65], "face": "(110)", "cells_in_the_ending": 1, "outer_planes_before_relaxing": "GaAs, GaAs at 2.0 Å", "on_the_relaxed_bare_face": "each element's outermost atom lies at a depth of 0.0 Å for As and 0.7 Å for Ga", "hse06_gap_eV": 1.31, "r2scan_rvv10_gap_without_spin_orbit_coupling_eV": 1.02, "spin_orbit_coupling_included": true, "bare_ionisation_energy_eV": 5.17, "bare_electron_affinity_eV": 3.86}, "film": {"formula": "SrMg2As2", "space_group": "P-3m1", "lattice_lengths_A": [4.402, 4.402, 7.389], "face": "(0001)", "cells_in_the_ending": 1, "outer_planes_before_relaxing": "Mg, As at 0.8 Å, Sr at 2.7 Å", "on_the_relaxed_bare_face": "each element's outermost atom lies at a depth of 0.0 Å for Mg, 0.5 Å for As and 2.5 Å for Sr", "note": "The lattice lengths are the unstrained crystal's, and the bare levels the strained film's.", "hse06_gap_eV": 1.86, "r2scan_rvv10_gap_without_spin_orbit_coupling_eV": 1.7, "spin_orbit_coupling_included": true, "bare_ionisation_energy_eV": 4.51, "bare_electron_affinity_eV": 2.65}, "fit": "5 cells of SrMg₂As₂(0001) on 4 of GaAs(110), with [1-100] along [1-10], in 90.3 Å² and 171 atoms; the film is strained by +4.8% and +2.7% in the plane and −2.0% along its normal", "values": {"valence_offset_eV": -0.56, "conduction_offset_eV": -0.01, "work_of_separation_J_per_m2": 0.71, "shortest_distance_across_A": 2.52, "interface_dipole_eV": -1.23, "alignment": "between types I and II, as the two conduction edges are nearly level"}, "standard_errors": {}, "definitions": {"valence_offset_eV": "The film's valence edge less the substrate's.", "conduction_offset_eV": "The film's conduction edge less the substrate's.", "work_of_separation_J_per_m2": "The energy to part the interface into two relaxed slabs, with the film still strained.", "shortest_distance_across_A": "The shortest distance between an atom of the substrate and one of the film.", "interface_dipole_eV": "How far joining raises the film's levels against the substrate's, from where a common vacuum level puts them."}, "search": ["the learned potential PET-MAD, with D3's dispersion, relaxed 32 placings, and has a work of separation of 0.68 J/m² for this one", "GaAs ends, before relaxing and in one cell of its face, in GaAs, GaAs at 2.0 Å", "SrMg₂As₂ ends, before relaxing and in one cell of its face, in Mg, As at 0.8 Å, Sr at 2.7 Å"], "other_endings": [], "bonding": "shortest distance across 2.52 Å (Mg–As, the film's atom first); contacts within 1.17 times their covalent radii and 0.7 Å of both atoms' shortest: Mg–As 5.5 per nm² at 2.52–2.98 Å, As–Ga 3.3 per nm² at 2.59–2.73 Å, Mg–Ga 1.1 per nm² at 3.01 Å", "structure": {"cell_A": [[-7.99, 0.0, 0.0], [-3.995, -11.299, 0.0], [0.0, 0.0, 57.6]], "symbols": "Ga As Ga As Ga As Ga As Ga As Ga As Ga As Ga As Ga As Ga As Ga As Ga As Ga As Ga As Ga As Ga As Ga As Ga As Ga As Ga As Ga As Ga As Ga As Ga As Ga As Ga As Ga As Ga As Ga As Ga As Ga As Ga As Ga As Ga As Ga As Ga As Ga As Ga As Ga As Ga As Ga As Ga As Ga As Ga As Ga As Ga As Ga As Ga As Mg As Sr As Mg Mg As Sr As Mg Mg As Sr As Mg Mg As Sr As Mg Mg As Sr As Mg Mg As Sr As Mg Mg As Sr As Mg Mg As Sr As Mg Mg As Sr As Mg Mg As Sr As Mg Mg As Sr As Mg Mg As Sr As Mg Mg As Sr As Mg Mg As Sr As Mg Mg As Sr As Mg", "substrate_atoms": 96, "positions_from_the_learned_potential_A": [[-6.0, -3.23, 7.47], [-8.0, -4.42, 6.8], [-7.99, -5.63, 8.96], [-6.0, -1.4, 9.06], [-5.99, -2.84, 11.05], [-7.99, -4.26, 11.02], [-7.99, -5.65, 13.04], [-5.99, -1.41, 13.04], [-5.99, -2.82, 15.03], [-7.99, -4.24, 15.03], [-7.99, -5.65, 17.03], [-5.99, -1.41, 17.03], [-5.99, -2.82, 19.03], [-7.99, -4.24, 19.03], [-7.99, -5.65, 21.03], [-5.99, -1.41, 21.03], [-5.99, -2.82, 23.02], [-7.99, -4.24, 23.02], [-8.0, -5.63, 25.07], [-6.0, -1.37, 24.98], [-6.0, -2.8, 26.94], [-7.98, -4.21, 27.11], [-7.99, -5.7, 29.12], [-5.91, -1.52, 28.96], [-2.0, -3.23, 7.47], [-4.0, -4.42, 6.8], [-4.0, -5.63, 8.96], [-2.0, -1.4, 9.06], [-2.0, -2.84, 11.05], [-4.0, -4.26, 11.02], [-3.99, -5.65, 13.04], [-2.0, -1.41, 13.04], [-2.0, -2.82, 15.03], [-3.99, -4.24, 15.03], [-3.99, -5.65, 17.03], [-2.0, -1.41, 17.03], [-2.0, -2.82, 19.03], [-3.99, -4.24, 19.03], [-3.99, -5.65, 21.03], [-2.0, -1.41, 21.03], [-2.0, -2.82, 23.02], [-3.99, -4.24, 23.02], [-3.99, -5.69, 24.96], [-1.99, -1.4, 24.99], [-2.0, -2.79, 26.98], [-4.01, -4.2, 26.89], [-4.03, -5.95, 28.5], [-2.13, -1.54, 29.01], [-6.0, -8.88, 7.47], [-8.0, -10.07, 6.8], [-7.99, -11.28, 8.96], [-6.0, -7.05, 9.06], [-5.99, -8.49, 11.05], [-7.99, -9.91, 11.02], [-3.99, 0.0, 13.04], [-5.99, -7.06, 13.04], [-5.99, -8.47, 15.03], [-7.99, -9.89, 15.03], [-3.99, 0.0, 17.03], [-5.99, -7.06, 17.03], [-5.99, -8.47, 19.03], [-7.99, -9.89, 19.03], [-3.99, 0.0, 21.03], [-5.99, -7.06, 21.03], [-5.99, -8.47, 23.02], [-7.99, -9.89, 23.02], [-7.97, -11.29, 25.05], [-6.0, -7.06, 25.01], [-5.95, -8.45, 27.01], [-7.95, -9.84, 27.05], [-8.02, -11.21, 29.07], [-5.99, -7.2, 29.16], [-9.99, -8.88, 7.47], [-4.0, -10.07, 6.8], [-4.0, -11.28, 8.96], [-9.99, -7.05, 9.06], [-9.99, -8.49, 11.05], [-4.0, -9.91, 11.02], [-7.99, 0.0, 13.04], [-9.99, -7.06, 13.04], [-9.99, -8.47, 15.03], [-3.99, -9.89, 15.03], [0.0, 0.0, 17.03], [-9.99, -7.06, 17.03], [-9.99, -8.47, 19.03], [-3.99, -9.89, 19.03], [-7.99, 0.0, 21.03], [-9.99, -7.06, 21.03], [-9.99, -8.47, 23.02], [-3.99, -9.89, 23.02], [-4.01, -11.25, 25.08], [-9.98, -7.08, 25.0], [-10.0, -8.55, 26.96], [-4.01, -9.94, 27.19], [-8.01, -0.37, 29.13], [-9.98, -7.09, 28.88], [-8.16, -5.33, 50.8], [-1.51, -3.07, 50.27], [-6.81, -3.07, 48.31], [-8.14, -5.33, 46.45], [-1.49, -3.07, 45.66], [-8.14, -5.33, 43.77], [-1.49, -3.07, 42.99], [-6.81, -3.07, 41.1], [-8.14, -5.33, 39.21], [-1.49, -3.07, 38.42], [-8.14, -5.33, 36.53], [-1.47, -3.06, 35.74], [-6.82, -3.1, 33.87], [-8.14, -5.24, 31.66], [-1.66, -2.93, 31.17], [-4.16, -7.59, 50.8], [-5.5, -5.33, 50.27], [-2.82, -5.33, 48.31], [-4.15, -7.59, 46.45], [-5.49, -5.33, 45.66], [-4.15, -7.59, 43.77], [-5.49, -5.33, 42.99], [-2.82, -5.33, 41.1], [-4.15, -7.59, 39.21], [-5.49, -5.33, 38.42], [-4.15, -7.59, 36.53], [-5.51, -5.33, 35.76], [-2.79, -5.31, 33.93], [-4.13, -7.56, 32.4], [-5.37, -5.39, 31.38], [-8.16, -0.81, 50.8], [-5.5, -9.85, 50.27], [-10.81, -9.85, 48.31], [-8.14, -0.81, 46.45], [-5.49, -9.85, 45.66], [-8.14, -0.81, 43.77], [-5.49, -9.85, 42.99], [-10.81, -9.85, 41.1], [-8.14, -0.81, 39.21], [-5.49, -9.85, 38.42], [-8.14, -0.81, 36.53], [-5.51, -9.86, 35.75], [-10.87, -9.87, 33.93], [-8.17, -0.54, 31.85], [-5.45, -9.43, 31.13], [-8.16, -9.85, 50.8], [-9.5, -7.59, 50.27], [-6.81, -7.59, 48.31], [-8.14, -9.85, 46.45], [-9.48, -7.59, 45.66], [-8.14, -9.85, 43.77], [-9.48, -7.59, 42.99], [-6.81, -7.59, 41.1], [-8.14, -9.85, 39.21], [-9.48, -7.59, 38.42], [-8.14, -9.85, 36.53], [-9.45, -7.6, 35.73], [-6.8, -7.58, 33.91], [-8.1, -10.0, 31.5], [-9.67, -7.75, 31.3], [-4.16, -3.07, 50.8], [-5.5, -0.81, 50.27], [-2.82, -0.81, 48.31], [-4.15, -3.07, 46.45], [-5.49, -0.81, 45.66], [-4.15, -3.07, 43.77], [-5.49, -0.81, 42.99], [-2.82, -0.81, 41.1], [-4.15, -3.07, 39.21], [-5.49, -0.81, 38.42], [-4.15, -3.07, 36.53], [-5.49, -0.81, 35.73], [-2.82, -0.79, 33.81], [-4.15, -3.17, 32.22], [-5.53, -1.06, 31.43]], "relaxed_positions_A": [[-6.0, -3.23, 7.47], [-8.0, -4.42, 6.8], [-7.99, -5.63, 8.96], [-6.0, -1.4, 9.06], [-5.99, -2.84, 11.05], [-7.99, -4.26, 11.02], [-7.99, -5.65, 13.04], [-5.99, -1.41, 13.04], [-5.99, -2.82, 15.03], [-7.99, -4.24, 15.03], [-7.99, -5.65, 17.03], [-5.99, -1.41, 17.03], [-5.99, -2.82, 19.03], [-7.99, -4.24, 19.03], [-7.99, -5.65, 21.03], [-5.99, -1.41, 21.03], [-5.99, -2.82, 23.02], [-7.99, -4.24, 23.02], [-8.0, -5.62, 25.07], [-6.0, -1.37, 24.98], [-6.0, -2.8, 26.94], [-7.98, -4.21, 27.12], [-7.99, -5.71, 29.12], [-5.92, -1.51, 28.96], [-2.0, -3.23, 7.47], [-4.0, -4.42, 6.8], [-4.0, -5.63, 8.96], [-2.0, -1.4, 9.06], [-2.0, -2.84, 11.05], [-4.0, -4.26, 11.02], [-3.99, -5.65, 13.04], [-2.0, -1.41, 13.04], [-2.0, -2.82, 15.03], [-3.99, -4.24, 15.03], [-3.99, -5.65, 17.03], [-2.0, -1.41, 17.03], [-2.0, -2.82, 19.03], [-3.99, -4.24, 19.03], [-3.99, -5.65, 21.03], [-2.0, -1.41, 21.03], [-2.0, -2.82, 23.02], [-3.99, -4.24, 23.02], [-3.99, -5.69, 24.96], [-1.99, -1.41, 24.99], [-2.0, -2.8, 26.98], [-4.01, -4.21, 26.91], [-4.03, -5.96, 28.51], [-2.14, -1.54, 29.01], [-6.0, -8.88, 7.47], [-8.0, -10.07, 6.8], [-7.99, -11.28, 8.96], [-6.0, -7.05, 9.06], [-5.99, -8.49, 11.05], [-7.99, -9.91, 11.02], [-3.99, 0.0, 13.04], [-5.99, -7.06, 13.04], [-5.99, -8.47, 15.03], [-7.99, -9.89, 15.03], [-3.99, 0.0, 17.03], [-5.99, -7.06, 17.03], [-5.99, -8.47, 19.03], [-7.99, -9.89, 19.03], [-3.99, 0.0, 21.03], [-5.99, -7.06, 21.03], [-5.99, -8.47, 23.02], [-7.99, -9.89, 23.02], [-7.97, -11.29, 25.05], [-6.0, -7.05, 25.0], [-5.94, -8.45, 26.99], [-7.95, -9.84, 27.06], [-8.03, -11.2, 29.09], [-6.0, -7.22, 29.15], [-9.99, -8.88, 7.47], [-4.0, -10.07, 6.8], [-4.0, -11.28, 8.96], [-9.99, -7.05, 9.06], [-9.99, -8.49, 11.05], [-4.0, -9.91, 11.02], [-7.99, 0.0, 13.04], [-9.99, -7.06, 13.04], [-9.99, -8.47, 15.03], [-3.99, -9.89, 15.03], [0.0, 0.0, 17.03], [-9.99, -7.06, 17.03], [-9.99, -8.47, 19.03], [-3.99, -9.89, 19.03], [-7.99, 0.0, 21.03], [-9.99, -7.06, 21.03], [-9.99, -8.47, 23.02], [-3.99, -9.89, 23.02], [-4.01, -11.26, 25.08], [-9.98, -7.08, 25.01], [-10.01, -8.55, 26.96], [-4.02, -9.95, 27.19], [-8.02, -0.38, 29.14], [-9.98, -7.09, 28.88], [-8.16, -5.33, 50.82], [-1.51, -3.07, 50.3], [-6.81, -3.07, 48.34], [-8.14, -5.33, 46.48], [-1.49, -3.07, 45.69], [-8.14, -5.33, 43.8], [-1.49, -3.07, 43.01], [-6.81, -3.07, 41.13], [-8.14, -5.33, 39.24], [-1.49, -3.07, 38.45], [-8.14, -5.33, 36.56], [-1.47, -3.06, 35.77], [-6.82, -3.1, 33.89], [-8.14, -5.24, 31.67], [-1.66, -2.93, 31.16], [-4.16, -7.59, 50.82], [-5.5, -5.33, 50.3], [-2.82, -5.33, 48.34], [-4.15, -7.59, 46.48], [-5.49, -5.33, 45.69], [-4.15, -7.59, 43.8], [-5.49, -5.33, 43.01], [-2.82, -5.33, 41.13], [-4.15, -7.59, 39.24], [-5.49, -5.33, 38.45], [-4.15, -7.59, 36.56], [-5.51, -5.33, 35.79], [-2.79, -5.31, 33.93], [-4.13, -7.55, 32.39], [-5.37, -5.39, 31.38], [-8.16, -0.81, 50.82], [-5.5, -9.85, 50.3], [-10.81, -9.85, 48.34], [-8.14, -0.81, 46.48], [-5.49, -9.85, 45.69], [-8.14, -0.81, 43.8], [-5.49, -9.85, 43.01], [-10.81, -9.85, 41.13], [-8.14, -0.81, 39.24], [-5.49, -9.85, 38.45], [-8.14, -0.81, 36.56], [-5.51, -9.86, 35.78], [-10.87, -9.86, 33.93], [-8.17, -0.54, 31.86], [-5.45, -9.42, 31.09], [-8.16, -9.85, 50.82], [-9.5, -7.59, 50.3], [-6.81, -7.59, 48.34], [-8.14, -9.85, 46.48], [-9.48, -7.59, 45.69], [-8.14, -9.85, 43.8], [-9.48, -7.59, 43.01], [-6.81, -7.59, 41.13], [-8.14, -9.85, 39.24], [-9.48, -7.59, 38.45], [-8.14, -9.85, 36.56], [-9.45, -7.6, 35.77], [-6.79, -7.58, 33.92], [-8.1, -10.01, 31.51], [-9.67, -7.76, 31.29], [-4.16, -3.07, 50.82], [-5.5, -0.81, 50.3], [-2.82, -0.81, 48.34], [-4.15, -3.07, 46.48], [-5.49, -0.81, 45.69], [-4.15, -3.07, 43.8], [-5.49, -0.81, 43.01], [-2.82, -0.81, 41.13], [-4.15, -3.07, 39.24], [-5.49, -0.81, 38.45], [-4.15, -3.07, 36.56], [-5.49, -0.8, 35.75], [-2.81, -0.78, 33.82], [-4.15, -3.17, 32.23], [-5.53, -1.07, 31.42]], "largest_force_eV_per_A": 0.02}, "run_times": ["structure search with the learned potential PET-MAD and D3 (171 atoms): 259 s on 16 vCPUs (AMD EPYC).", "r²SCAN+rVV10 potentials and edges of a bulk crystal in our DFT code, 2 runs (2 to 5 atoms): 5 to 9 s each on 16 vCPUs (AMD EPYC, Intel Xeon).", "HSE06 band edges of a bulk crystal in our DFT code, 2 runs (2 to 5 atoms): 11 to 12 s each on 16 vCPUs (AMD EPYC, Intel Xeon).", "r²SCAN+rVV10 relaxation of a slab in our DFT code, 3 runs (75 to 171 atoms): 26 to 428 s each on 16 vCPUs (AMD EPYC).", "r²SCAN+rVV10 single point of a slab in our DFT code, 3 runs (75 to 171 atoms): 33 to 332 s each on 16 vCPUs (AMD EPYC)."]}